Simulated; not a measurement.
{"property": "nucleation of a metal on a surface: a small cluster", "metal": "Mo", "atoms": 2, "substrate": "β-Si₃N₄(0001) with 6.0 Si–H and 6.0 NH per nm²", "series": ["Mo clusters on β-Si₃N₄(0001) with 6.0 Si–H and 6.0 NH per nm², by the number of atoms", "Clusters of 2 atoms on β-Si₃N₄(0001) with 6.0 Si–H and 6.0 NH per nm², by the metal", "Clusters of 2 Mo atoms, by the substrate"], "slab": "The slab was cut from the bulk crystal, with five atomic planes. Its lowest layers are held at the bulk's places, and their cut bonds are capped with H. Its top was annealed with the learned potential PET-MAD-S 1.6, and r²SCAN+rVV10 then chose among several forms. Its cell has 141 atoms. The crystal's own narrow channels run straight through the slab, to its held back.", "method": "Plane-wave PAW DFT, with a dipole correction, a 2×2 k-mesh and 0.03 eV of Gaussian smearing, from which the energies are extrapolated to none. r²SCAN+rVV10 (cutoff 510 eV) chose the structures. PBEsol (510 eV) and rev-vdW-DF2 (510 eV) relaxed those again wherever they give a value, with no wider search. All are on r²SCAN+rVV10's lattice. HSE06+D3(BJ) (510 eV) gives single points on r²SCAN+rVV10's structures. In the DFT code each final energy had a search for lower electronic states with collinear spins, which doesn't try every magnetic order. There is no spin–orbit, zero-point or thermal term, and no vibrations were calculated. The free atom is in each method's lowest state, which needn't be the real atom's.", "search": "The learned potentials PET-MAD-S v1.6.0 and PET-OMat-S v1.0.0 (with D3) and a third one relaxed 430 random, grown and altered starts, and any that split or came within 4.3 Å of its periodic image was dropped. r²SCAN+rVV10 at 450 eV on a 1×1 k-mesh shifted off Γ began to relax 8 of their low structures, and went on with 1, of which 1 had the full settings. A potential also chose some of the relaxations' steps, but every structure here ends on DFT's own forces (at most 0.06 eV/Å, or 0.08 in the other relaxed methods).", "definitions": "On the learned potentials most of this metal's clusters break bonds of this surface, so flat and heaped ones aren't compared. The energies are of the lowest structure that was met by relaxing clusters onto the surface, and include any reaction, so the binding against free atoms is only a lower bound. A positive binding is a gain.", "known_errors": "This method missed our own marks against measurements. In r²SCAN+rVV10, dimers' binding on metals had a median error of 47% (0.09 eV; always guessing the measured median gives 34%), too strong in 6 of 14, with the right sign in 10 of 11 changes over 0.1 eV. Lone atoms' binding, nearly all on metals, had a median error of 26% (0.53 eV; always guessing the measured median gives 15%), too strong in 21 of 26, with the right sign in 48 of 62 changes over 0.1 eV. Whether the flat cluster of six is the lower gave the observed wetting in 50 of 59 pairs, and wrongly said 'wets' in 9 and 'does not wet' in 0, while guessing that metals alone are wetted gets 50. No nitride, silica or passivated face was among these. A search of twice the effort from another seed, on 5 random pairs of this sort, ended over 0.1 eV lower for 3 of 10 structures and as much higher for 1 (by at most 0.6 eV, or 4% of that one's binding against free atoms).", "doubts": ["Some of these results are doubtful; see the notes after them."], "energies_eV": {"energy per atom over the bulk metal": {"r²SCAN+rVV10": 3.34, "PBEsol": 3.2, "rev-vdW-DF2": 3.19}, "binding per atom, against free atoms": {"r²SCAN+rVV10": 2.65, "PBEsol": 3.92, "rev-vdW-DF2": 3.57, "HSE06+D3(BJ)": 2.75}}, "structures_in_r²SCAN+rVV10": {"surface_cell_ang": [[13.16, 0.0], [-6.58, 11.4]], "lowest": {"shape": "a line", "distances_between_neighbours_ang": [2.12], "each_atom's_nearest_in_the_slab_ang": ["H 1.76, N 2.26, Si 2.60", "H 1.82, N 2.34, Si 2.47"], "heights_over_the_clean_slab's_highest_atom_but_H_ang": [1.6, 1.57], "slab_bonds_parted": {"H–Si": 2}, "largest_move_of_a_slab_atom_but_H_ang": 0.23, "bader_charge_e": 1.35, "atoms'_Hirshfeld_moments_muB": [-1.1, 1.1], "moment_of_the_cell_muB": 0.0, "highest_filled_and_lowest_empty_level_on_the_mesh_from_the_vacuum_eV": [-4.62, -2.7], "binding_within_the_cluster_lifted_off_and_frozen_eV": 2.48, "binding_of_that_frozen_cluster_to_the_slab_eV": 2.82, "distance_to_its_periodic_image_ang": 11.3, "atoms_from_its_middle_ang": ["Mo 0.88 0.59 0.01", "Mo -0.88 -0.59 -0.01"], "nearest_slab_atoms_ang": ["H 0.34 1.99 0.92", "H 0.25 -0.80 1.40", "N 1.82 -0.48 -1.75", "N -2.49 -0.75 -1.71", "Si 0.57 -1.78 -1.62", "Si 0.94 2.61 -1.62", "H -3.08 -1.40 -1.18", "H 2.71 -0.75 -1.35", "H -2.72 1.57 -0.55", "Si -3.24 0.85 -1.74"]}}, "states_in_HSE06+D3(BJ)": {"lowest": {"moment_of_the_cell_muB": 0.0, "highest_filled_and_lowest_empty_level_on_the_mesh_from_the_vacuum_eV": [-5.1, -2.21]}, "clean slab": {"band_edges_from_the_vacuum_on_a_3x3_mesh_through_Gamma_eV": [-5.73, -0.74]}}, "lone_adatom": {"in_r²SCAN+rVV10": {"each_atom's_nearest_in_the_slab_ang": ["H 1.76, Si 2.44, N 2.48, N 2.76"], "heights_over_the_clean_slab's_highest_atom_but_H_ang": [1.38], "slab_bonds_parted": {"H–Si": 1}, "largest_move_of_a_slab_atom_but_H_ang": 0.07, "bader_charge_e": 0.68, "atoms'_Hirshfeld_moments_muB": [3.6], "moment_of_the_cell_muB": 4.0, "highest_filled_and_lowest_empty_level_on_the_mesh_from_the_vacuum_eV": [-4.12, -2.11]}}, "free_atom's_unpaired_electrons": {"r²SCAN+rVV10": 6.0, "PBEsol": 6.0, "rev-vdW-DF2": 6.0, "HSE06+D3(BJ)": 6.0}, "bulk_metal_cohesive_energy_eV": {"r²SCAN+rVV10": 5.99, "PBEsol": 7.12, "rev-vdW-DF2": 6.76}, "clean_slab_in_r²SCAN+rVV10": {"band_edges_from_the_vacuum_on_a_3x3_mesh_through_Gamma_eV": [-5.17, -0.59]}, "notes_on_the_results": {"doubts": ["Where a surface reacts, a wider search often finds a lower lone adatom, and this one has had none. So no binding of a lone adatom, or against one, is given.", "On the learned potentials, bonds of the slab parted under 81% of the clusters of four that were let down on it. Such structures are many, so a lower one may well have been missed, for the lone adatom too."]}, "run_times": ["relaxations with a learned potential, and not DFT, 3 runs (142 to 143 atoms): 5 to 16 s each on one shared H100.", "search for a cluster's structures on the learned potential PET-MAD-S v1.6.0, 2 runs (142 to 143 atoms): 917 to 1,136 s each on 8 vCPUs (Intel Xeon).", "search for a cluster's structures on the learned potential PET-OMat-S v1.0.0, 2 runs (142 to 143 atoms): 627 to 1,025 s each on 8 vCPUs (Intel Xeon).", "r²SCAN+rVV10 points of a first look at a cluster, in the DFT code, 8 runs (142 to 143 atoms): 236 to 464 s each on 8 vCPUs (AMD EPYC 9755, Intel Xeon).", "r²SCAN+rVV10 points of a first look at a cluster (first steps chosen on PET-MAD-S v1.6.0, corrected to them), in the DFT code, 3 runs (142 to 143 atoms): 220 to 445 s each on 8 vCPUs (AMD EPYC 9755, Intel Xeon).", "r²SCAN+rVV10 points of a first look at a cluster (first steps chosen on PET-OMat-S v1.0.0, corrected to them), in the DFT code, 5 runs (142 to 143 atoms): 420 to 2,106 s each on 8 vCPUs (AMD EPYC 9755, Intel Xeon).", "r²SCAN+rVV10 points that relax a cluster (first steps chosen on PET-MAD-S v1.6.0, corrected to them), in the DFT code, 3 runs (142 to 143 atoms): 499 to 578 s each on 8 vCPUs (AMD EPYC 9755).", "r²SCAN+rVV10 points that relax a cluster, with the search for lower states (first steps chosen on PET-MAD-S v1.6.0, corrected to them), in the DFT code, 3 runs (142 to 143 atoms): 528 to 946 s each on 16 vCPUs (AMD EPYC, Intel Xeon, Intel Xeon 6975P-C).", "PBEsol points that relax a cluster, with the search for lower states (first steps chosen on PET-MAD-S v1.6.0, corrected to them), in the DFT code, 2 runs (142 to 143 atoms): 412 to 1,247 s each on 16 vCPUs (Intel Xeon, Intel Xeon 6975P-C).", "rev-vdW-DF2 points that relax a cluster, with the search for lower states (first steps chosen on PET-MAD-S v1.6.0, corrected to them), in the DFT code, 2 runs (142 to 143 atoms): 426 to 432 s each on 16 vCPUs (Intel Xeon, Intel Xeon 6975P-C).", "HSE06+D3(BJ) single point of a cluster on its slab, with the search for lower states, in the DFT code, 2 runs (142 to 143 atoms): 1,510 to 2,347 s each on 32 vCPUs (AMD EPYC 9755, Intel Xeon).", "r²SCAN+rVV10 single points of a cluster lifted off its slab, with the search for lower states, in the DFT code (2 atoms): 128 s on 8 vCPUs (Intel Xeon).", "r²SCAN+rVV10 relaxation of a clean slab (141 atoms): 201 s on 16 vCPUs (Intel Xeon).", "test of whether clusters break a slab's bonds, on the learned potential PET-MAD-S v1.6.0 (145 atoms): 391 s on 4 vCPUs (Intel Xeon).", "test of whether clusters break a slab's bonds, on the learned potential PET-OMat-S v1.0.0 (145 atoms): 222 s on 4 vCPUs (Intel Xeon).", "drawing of a cluster's random starts, 5 runs (142 to 144 atoms): 3 to 4 s each on 4 vCPUs (AMD EPYC, Intel Xeon).", "r²SCAN+rVV10 points that relax a cluster, in the DFT code (142 atoms): 237 s on 8 vCPUs (AMD EPYC 9755).", "PBEsol relaxation of a clean slab, 2 runs (141 atoms): 36 to 165 s each on 16 vCPUs (Intel Xeon, Intel Xeon 6975P-C).", "rev-vdW-DF2 relaxation of a clean slab, 2 runs (141 atoms): 58 to 179 s each on 16 vCPUs (Intel Xeon, Intel Xeon 6975P-C).", "r²SCAN+rVV10 single point of a clean slab, with the search for lower states, in the DFT code (141 atoms): 161 s on 16 vCPUs (AMD EPYC).", "r²SCAN+rVV10 states of a free atom in the DFT code (1 atoms): 32 s on 8 vCPUs (AMD EPYC).", "r²SCAN+rVV10 relaxation of a bulk metal in the DFT code (1 atoms): 11 s on 8 vCPUs (AMD EPYC).", "r²SCAN+rVV10 single point of a clean slab, for its band edges, in the DFT code (141 atoms): 15 s on 32 vCPUs (AMD EPYC).", "PBEsol single point of a clean slab, with the search for lower states, in the DFT code (141 atoms): 140 s on 16 vCPUs (AMD EPYC 9755).", "PBEsol states of a free atom in the DFT code (1 atoms): 13 s on 8 vCPUs (AMD EPYC).", "PBEsol relaxation of a bulk metal in the DFT code (1 atoms): 8 s on 8 vCPUs (AMD EPYC).", "rev-vdW-DF2 single point of a clean slab, with the search for lower states, in the DFT code (141 atoms): 79 s on 16 vCPUs (AMD EPYC).", "rev-vdW-DF2 states of a free atom in the DFT code (1 atoms): 24 s on 8 vCPUs (AMD EPYC).", "rev-vdW-DF2 relaxation of a bulk metal in the DFT code (1 atoms): 8 s on 8 vCPUs (AMD EPYC).", "HSE06+D3(BJ) single point of a clean slab, with the search for lower states, in the DFT code (141 atoms): 1,801 s on 32 vCPUs (AMD EPYC 9755).", "HSE06+D3(BJ) states of a free atom in the DFT code (1 atoms): 25 s on 8 vCPUs (AMD EPYC).", "HSE06+D3(BJ) single point of a clean slab, for its band edges, in the DFT code (141 atoms): 171 s on 32 vCPUs (AMD EPYC 9755)."]}